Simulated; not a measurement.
{"series": "Pairs of an interstitial F with a defect on a site of Ga in wurtzite GaN, at the charge 0", "what_changes": "the partner", "about": "These values are gathered from the members' own records, and the series may have further members that aren't given here. A pair of members is compared in the methods that have both. The methods disagree on it if two put it in opposite orders, each by more than any stated margin, and it's otherwise too close to tell if one is within that margin. Signs are counted likewise. A percentage is null where the mean size is within the margin. Agreement between methods doesn't show that they're right.", "quantities": [{"quantity": "the relaxation volume, in Å³", "methods_and_checks": ["Plane-wave PAW DFT, from supercells' stresses, with each method on its own lattice. Against measurements, and as a share of their mean size, HSE06 missed the volumes of 12 dopants in Si, Ge, GaAs and diamond by 20% on average, the pressure shifts of 16 levels in Si, Ge, GaAs and InP by 19%, and the traceless dipoles of 6 defects in Si and diamond by 26%, with every clear sign right. Most of those levels' shifts are largely the band's own. No other host was checked, and so no oxide or nitride."], "members": [{"member": "B on a site of Ga", "HSE06": 0.7, "DD-r²SCAN": 0.8, "r²SCAN": 0.8}, {"member": "Be on a site of Ga", "HSE06": 3.1, "DD-r²SCAN": 3.1, "r²SCAN": 3.2}, {"member": "Cd on a site of Ga", "HSE06": 19.3, "DD-r²SCAN": 19.0, "r²SCAN": 19.4}, {"member": "Ge on a site of Ga", "HSE06": 6.5, "DD-r²SCAN": 6.4, "r²SCAN": 6.9}, {"member": "Mg on a site of Ga", "HSE06": 12.5, "DD-r²SCAN": 12.2, "r²SCAN": 12.5}, {"member": "Mn on a site of Ga", "HSE06": 6.9, "DD-r²SCAN": 7.0, "r²SCAN": 6.8}, {"member": "Si on a site of Ga", "HSE06": 2.1, "DD-r²SCAN": 2.2, "r²SCAN": 2.4}, {"member": "Sn on a site of Ga", "HSE06": 13.9, "DD-r²SCAN": 13.8, "r²SCAN": 14.3}, {"member": "Zn on a site of Ga", "HSE06": 11.8, "DD-r²SCAN": 11.4, "r²SCAN": 11.5}], "agreement": {"margin": 0.7, "all methods": {"on_each_member's_sign": {"agree": 8, "disagree": 0, "too_close_to_tell": 1}, "on_each_pair's_order": {"agree": 34, "disagree": 0, "too_close_to_tell": 2}}, "DD-r²SCAN against HSE06": {"on_each_member's_sign": {"agree": 8, "disagree": 0, "too_close_to_tell": 1}, "on_each_pair's_order": {"agree": 34, "disagree": 0, "too_close_to_tell": 2}, "mean_difference": -0.1, "mean_absolute_difference_as_percent_of_the_mean_size": 2.0, "mean_absolute_difference_in_changes_between_members_as_percent_of_their_mean_size": 3.1}, "r²SCAN against HSE06": {"on_each_member's_sign": {"agree": 8, "disagree": 0, "too_close_to_tell": 1}, "on_each_pair's_order": {"agree": 34, "disagree": 0, "too_close_to_tell": 2}, "mean_difference": 0.111, "mean_absolute_difference_as_percent_of_the_mean_size": 2.3, "mean_absolute_difference_in_changes_between_members_as_percent_of_their_mean_size": 3.7}}}]}